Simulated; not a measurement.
{"property": "segregation of a dopant, solute or vacancy to a planar fault", "host": "GaSb", "host_structure": "zinc-blende", "fault": "antiphase boundary on (1 1 0)", "guest": "Se on a site of Sb, at a charge of +1", "series": ["Guests on sites of Sb at the antiphase boundary on (1 1 0) in zinc-blende GaSb"], "definition": "A segregation energy is that of the cell with the guest at a site, less that with it at the reference, 7.6 Å from the fault's middle. A negative one means that the fault binds the guest. The two elements change places across the boundary, so that as built like atoms bond, as many of each. The cell has a uniform background of opposite charge, and no free carriers. The record is for this charge alone, which needn't be the stable one.", "method": "r²SCAN in VASP 6.6.1, with plane waves and PAW, in a fixed periodic cell of 128 sites, in which the faults lie 17 Å apart and the guest 10.6 Å from its images. The learned potential PET-MAD, which knows no charge, relaxed 16 starts, with the guest or its neighbours pushed off each site. r²SCAN relaxed every atom, from each ideal site, shaken and without symmetry. It took the PAW files Sb_GW, Ga and Se, and our own optimiser moved the atoms. Any Bader charges are critic2's, on VASP's grid, and any moments are within the PAW spheres. The plane waves had a cutoff of 350 eV, with Gaussian smearing of 0.01 eV, and energies are taken to zero width. The k-mesh was 2×2×1, shifted off Γ. Each final structure was run with and without spin, unless it had closed shells and a gap of over 0.4 eV, and the lower state kept. HSE06 and PBEsol repeated the main sites as single points on r²SCAN's structures, at 350 and 350 eV. The structures were scaled by 0.999 for PBEsol, which brings the pure host to that functional's own volume. HSE06 began from r²SCAN's spin, at the one k-point (¼, ¼, ¼) and with a coarser grid for the orbitals, and its energies add r²SCAN's change from those to its own mesh and grid. There is no spin–orbit coupling, and no vibration or temperature. Neighbours are listed out to 3.24 Å, or to 1.22 times the nearest one's distance if that is more. The clean fault's and the perfect crystal's values are from smaller cells, with their own meshes and cutoffs. VASP's warning BRMIX is harmless where it comes from starting a charged cell with neutral atoms' densities.", "known_errors": "No segregation energy has been checked against a measurement. Wider or longer cells moved ten guests' energies by 0.003 eV (3%) on average, and at most by 0.019. A search with about three times the starts, and harder shakes, changed one of 32 cases drawn at random by over 0.01 eV: an interstitial H, by 0.08. None of those guests had a lone pair. Any checks and tests that are quoted were made in another program, our DFT code, on like cells. On 33 cases in semiconductors, the two programs' segregation energies differed on average by 0.005 eV (2%) in r²SCAN and 0.004 (2%) in HSE06, and at most by 0.04 of 1.5 eV.", "segregation_energy_on_the_site_nearest_the_fault's_middle_eV": {"r2SCAN": 0.32, "HSE06": 0.326, "PBEsol": 0.289}, "agreement": "The methods agree on the sign. They span 0.037, or 12% of their mean size.", "lowest_site_near_the_fault": {"height_ang": -3.25, "segregation_energy_eV": {"r2SCAN": -0.032, "HSE06": -0.036, "PBEsol": -0.031}}, "sites": [{"height_ang": -1.17, "segregation_energy_eV": {"r2SCAN": 0.32, "HSE06": 0.326, "PBEsol": 0.289}, "r2SCAN": {"without_the_guest": {"neighbours_ang": "3 Ga at 2.671, 1 Sb at 2.836"}, "neighbours_ang": "1 Ga at 2.646, 1 Ga at 2.660, 1 Ga at 2.667, 1 Sb at 2.745", "move_off_the_site_ang": 0.05, "bader_charge_e": -0.7, "gap_on_a_mesh_that_misses_the_band_edges_eV": 0.62}}, {"height_ang": -3.25, "segregation_energy_eV": {"r2SCAN": -0.032, "HSE06": -0.036, "PBEsol": -0.031}, "r2SCAN": {"without_the_guest": {"neighbours_ang": "3 Ga at 2.652, 1 Ga at 2.670"}, "neighbours_ang": "2 Ga at 2.619, 1 Ga at 2.623, 1 Ga at 2.654", "move_off_the_site_ang": 0.02, "bader_charge_e": -0.7, "gap_on_a_mesh_that_misses_the_band_edges_eV": 0.84}}, {"height_ang": -5.43, "segregation_energy_eV": {"r2SCAN": 0.006}, "r2SCAN": {"without_the_guest": {"neighbours_ang": "4 Ga at 2.656"}, "neighbours_ang": "2 Ga at 2.627, 1 Ga at 2.630, 1 Ga at 2.636", "move_off_the_site_ang": 0.01, "bader_charge_e": -0.7, "gap_on_a_mesh_that_misses_the_band_edges_eV": 0.9}}, {"height_ang": -7.6, "role": "the reference", "stands_at_eV": 0.0, "r2SCAN": {"without_the_guest": {"neighbours_ang": "4 Ga at 2.655"}, "neighbours_ang": "3 Ga at 2.628, 1 Ga at 2.635", "move_off_the_site_ang": 0.0, "bader_charge_e": -0.7, "gap_on_a_mesh_that_misses_the_band_edges_eV": 0.92}}], "clean_fault_r2SCAN": {"energy_mJ_per_m2": 201, "expansion_along_the_normal_ang": 0.016, "volume_for_each_site_ang3": 28.86}, "perfect_crystal_r2SCAN": {"space_group": "F-43m (216)", "unstrained_cell_to_which_the_indices_refer": {"a_ang": 6.133, "b_ang": 6.133, "c_ang": 6.133, "alpha": 90.0, "beta": 90.0, "gamma": 90.0}, "bulk_modulus_at_fixed_shape_and_sites_GPa": 54, "unstrained_gap_on_its_own_denser_mesh_eV": 0.44}, "structures_r2SCAN": {"about": "The atoms are those nearest the guest, in Å from it, with z along the fault's normal.", "cell_ang": [[8.673, -6.133, 0.0], [8.673, 6.133, 0.0], [0.0, 0.0, 34.724]], "at_a_height_of_-1.17_ang": ["Se 0.000 0.000 0.000", "Ga 0.003 1.571 -2.129", "Ga 2.135 -1.579 0.157", "Ga -2.138 -1.586 0.158", "Sb 0.001 1.537 2.274", "Sb -2.142 -2.987 -2.114", "Sb 2.146 -2.985 -2.114", "Ga 2.117 -2.989 2.154", "Ga -2.114 -2.992 2.156", "Sb 0.003 0.010 -4.270", "Sb -4.315 -0.022 -0.032", "Sb 4.316 -0.022 -0.031", "Sb -2.167 3.104 -2.090", "Sb 2.171 3.105 -2.090", "Ga -2.184 3.110 2.104", "Ga 2.187 3.110 2.104", "Ga 0.002 -0.104 4.410"], "at_the_reference": ["Se 0.000 0.000 0.000", "Ga 0.001 1.515 -2.147", "Ga 2.147 -1.515 0.005", "Ga 0.001 1.509 2.151", "Ga -2.152 -1.519 0.005", "Sb 2.137 -3.039 -2.169", "Sb -2.137 -3.040 -2.170", "Sb 2.138 -3.040 2.178", "Sb -2.138 -3.041 2.179", "Sb 0.000 -0.016 -4.312", "Sb -2.170 3.052 -2.140", "Sb 2.170 3.053 -2.139", "Sb -2.170 3.050 2.150", "Sb 2.170 3.051 2.150", "Sb 4.319 0.028 0.002", "Sb -4.319 0.028 0.001", "Sb 0.001 0.001 4.328"]}, "run_times": ["r²SCAN relaxation of the perfect crystal, in VASP (2 atoms): 129 s on 16 vCPUs (AMD EPYC).", "a search of a boundary's structures on the learned potential PET-MAD (32 atoms): 47 s on 16 vCPUs (AMD EPYC).", "r²SCAN relaxation of a fault, with single points of it and of the perfect crystal, in VASP (32 atoms): 2,581 s on 32 vCPUs (AMD EPYC).", "a search of a guest's sites and forms on the learned potential PET-MAD (128 atoms): 37 s on 16 vCPUs (Intel Xeon).", "r²SCAN runs of the wide cell without a guest, in VASP, 2 runs (128 atoms): 453 to 2,312 s each on 32 vCPUs (AMD EPYC).", "r²SCAN relaxation and single point of a guest at one site, in VASP, 4 runs (128 atoms): 1,080 to 1,235 s each on 32 vCPUs (AMD EPYC, Intel Xeon).", "HSE06 single points on r²SCAN's structures, in VASP, 3 runs (128 atoms): 1,066 to 1,341 s each on 32 vCPUs (AMD EPYC).", "PBEsol search for the perfect crystal's volume, in VASP (2 atoms): 32 s on 16 vCPUs (AMD EPYC).", "PBEsol single points on r²SCAN's structures, in VASP, 3 runs (128 atoms): 175 to 275 s each on 32 vCPUs (AMD EPYC, Intel Xeon)."]}